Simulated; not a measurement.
{"property": "segregation of a dopant, solute or vacancy to a planar fault", "host": "SiC", "host_structure": "4H", "fault": "triple Shockley stacking fault (5,3) on (0 0 0 1)", "guest": "N on a site of C, at a charge of +1", "series": ["Guests on sites of C at the triple Shockley stacking fault (5,3) on (0 0 0 1) in 4H-SiC"], "definition": "A segregation energy is that of the cell with the guest at a site, less that with it at the reference, 14.2 Å from the fault's middle. A negative one means that the fault binds the guest. The fault's numbers are Zhdanov's, counted towards the Si face. The cell has a uniform background of opposite charge, and no free carriers. The record is for this charge alone, which needn't be the stable one. The fault is polar: in r²SCAN an electron's potential energy steps by −0.251 eV across it, as the height rises towards the cation face. So a positive guest lies 0.251 eV higher anywhere above the fault, until free carriers screen the step. Its energies are shifted to count from the crystal on the other side, with the repeated cell's own field taken out. Every method takes r²SCAN's step, so they agree more than they otherwise would. The perfect crystal has two unlike sites, and the reference is the lower, which is hexagonal. Far from the fault the cubic one lies 0.056 eV higher in r²SCAN, and that much of such a site's energy isn't the fault's doing.", "method": "r²SCAN in VASP 6.6.1, with plane waves and PAW, in a fixed periodic cell of 288 sites, in which the faults lie 30 Å apart and the guest 10.7 Å from its images. The learned potential PET-MAD, which knows no charge, relaxed 24 starts, with the guest or its neighbours pushed off each site. r²SCAN relaxed every atom, from each ideal site, shaken and without symmetry. It took the PAW files C, Si and N, and our own optimiser moved the atoms. Any Bader charges are critic2's, on VASP's grid, and any moments are within the PAW spheres. The plane waves had a cutoff of 500 eV, with Gaussian smearing of 0.01 eV, and energies are taken to zero width. The k-mesh was 2×2×1, shifted off Γ. Each final structure was run with and without spin, unless it had closed shells and a gap of over 0.4 eV, and the lower state kept. HSE06 and PBEsol repeated the main sites as single points on r²SCAN's structures, at 500 and 500 eV. The structures were scaled by 1.001 for PBEsol, which brings the pure host to that functional's own volume. HSE06 began from r²SCAN's spin, at the one k-point (¼, ¼, ¼) and with a coarser grid for the orbitals, and its energies add r²SCAN's change from those to its own mesh and grid. There is no spin–orbit coupling, and no vibration or temperature. Neighbours are listed out to 2.30 Å, or to 1.22 times the nearest one's distance if that is more. The clean fault's and the perfect crystal's values are from smaller cells, with their own meshes and cutoffs. VASP's warning BRMIX is harmless where it comes from starting a charged cell with neutral atoms' densities.", "known_errors": "No segregation energy has been checked against a measurement. Wider or longer cells moved ten guests' energies by 0.003 eV (3%) on average, and at most by 0.019. A search with about three times the starts, and harder shakes, changed one of 32 cases drawn at random by over 0.01 eV: an interstitial H, by 0.08. None of those guests had a lone pair. Any checks and tests that are quoted were made in another program, our DFT code, on like cells. On 33 cases in semiconductors, the two programs' segregation energies differed on average by 0.005 eV (2%) in r²SCAN and 0.004 (2%) in HSE06, and at most by 0.04 of 1.5 eV.", "segregation_energy_on_the_site_nearest_the_fault's_middle_eV": {"r2SCAN": 0.238, "HSE06": 0.242, "PBEsol": 0.236}, "agreement": "The methods agree on the sign. They span 0.006, or 3% of their mean size.", "lowest_site_near_the_fault": {"height_ang": -4.09, "segregation_energy_eV": {"r2SCAN": 0.091, "HSE06": 0.09, "PBEsol": 0.087}}, "sites": [{"height_ang": 0.94, "segregation_energy_eV": {"r2SCAN": 0.238, "HSE06": 0.242, "PBEsol": 0.236}, "r2SCAN": {"without_the_guest": {"stacking": "cubic", "neighbours_ang": "4 Si at 1.885"}, "neighbours_ang": "3 Si at 1.908, 1 Si at 1.915", "move_off_the_site_ang": 0.0, "bader_charge_e": -2.3, "gap_on_a_mesh_that_misses_the_band_edges_eV": 2.0}}, {"height_ang": -1.58, "segregation_energy_eV": {"r2SCAN": 0.154, "HSE06": 0.155, "PBEsol": 0.149}, "r2SCAN": {"without_the_guest": {"stacking": "cubic", "neighbours_ang": "3 Si at 1.883, 1 Si at 1.888"}, "neighbours_ang": "3 Si at 1.907, 1 Si at 1.917", "move_off_the_site_ang": 0.0, "bader_charge_e": -2.3, "gap_on_a_mesh_that_misses_the_band_edges_eV": 1.94}}, {"height_ang": 3.46, "segregation_energy_eV": {"r2SCAN": 0.189}, "r2SCAN": {"without_the_guest": {"stacking": "hexagonal", "neighbours_ang": "3 Si at 1.883, 1 Si at 1.893"}, "neighbours_ang": "3 Si at 1.908, 1 Si at 1.917", "move_off_the_site_ang": 0.0, "bader_charge_e": -2.3, "gap_on_a_mesh_that_misses_the_band_edges_eV": 2.17}}, {"height_ang": -4.09, "segregation_energy_eV": {"r2SCAN": 0.091, "HSE06": 0.09, "PBEsol": 0.087}, "r2SCAN": {"without_the_guest": {"stacking": "cubic", "neighbours_ang": "3 Si at 1.883, 1 Si at 1.888"}, "neighbours_ang": "3 Si at 1.907, 1 Si at 1.917", "move_off_the_site_ang": 0.0, "bader_charge_e": -2.3, "gap_on_a_mesh_that_misses_the_band_edges_eV": 1.96}}, {"height_ang": 13.52, "segregation_energy_eV": {"r2SCAN": 0.307}, "r2SCAN": {"without_the_guest": {"stacking": "cubic", "neighbours_ang": "4 Si at 1.885"}, "neighbours_ang": "3 Si at 1.909, 1 Si at 1.915", "move_off_the_site_ang": 0.0, "bader_charge_e": -2.3, "gap_on_a_mesh_that_misses_the_band_edges_eV": 2.43}}, {"height_ang": -14.15, "role": "the reference", "stands_at_eV": 0.0, "r2SCAN": {"without_the_guest": {"stacking": "hexagonal", "neighbours_ang": "3 Si at 1.883, 1 Si at 1.892"}, "neighbours_ang": "3 Si at 1.908, 1 Si at 1.917", "move_off_the_site_ang": 0.0, "bader_charge_e": -2.3, "gap_on_a_mesh_that_misses_the_band_edges_eV": 2.45}}], "clean_fault_r2SCAN": {"energy_mJ_per_m2": -3.8, "expansion_along_the_normal_ang": -0.014, "volume_for_each_site_ang3": 10.31}, "perfect_crystal_r2SCAN": {"space_group": "P6_3mc (186)", "unstrained_cell_to_which_the_indices_refer": {"a_ang": 3.076, "b_ang": 3.076, "c_ang": 10.071, "alpha": 90.0, "beta": 90.0, "gamma": 120.0}, "bulk_modulus_at_fixed_shape_and_sites_GPa": 228, "unstrained_gap_on_its_own_denser_mesh_eV": 2.61}, "structures_r2SCAN": {"about": "The atoms are those nearest the guest, in Å from it, with z along the fault's normal.", "cell_ang": [[9.228, -5.328, 0.0], [0.0, 10.655, 0.0], [-1.538, -0.888, 30.199]], "at_a_height_of_0.94_ang": ["N 0.000 0.000 0.000", "Si -1.556 0.899 0.642", "Si 0.000 -1.797 0.642", "Si 1.556 0.898 0.641", "Si 0.000 0.000 -1.915", "C 0.000 1.768 -2.494", "C 1.526 2.649 -0.003", "C 1.531 -0.884 -2.494", "C 3.057 -0.003 -0.003", "C -1.531 -2.646 -0.003", "C -3.057 -0.003 -0.003", "C -1.526 2.649 -0.003", "C -1.532 -0.884 -2.494", "C 1.532 -2.646 -0.003", "C 0.000 -1.763 2.510", "C 1.527 0.882 2.509", "C -1.527 0.882 2.510", "Si 0.000 0.000 3.163"], "at_the_reference": ["N 0.000 0.000 0.000", "Si -1.558 -0.900 0.634", "Si 1.558 -0.900 0.634", "Si 0.000 1.799 0.634", "Si -0.001 -0.001 -1.917", "C 1.525 -0.881 2.497", "C 0.000 1.761 2.497", "C -1.525 -0.881 2.497", "C 1.534 2.646 0.000", "C 3.058 0.005 0.000", "C -1.524 -2.651 0.000", "C 1.525 -2.651 0.000", "C -3.058 0.005 0.000", "C -1.534 2.646 0.000", "C 1.531 -0.885 -2.501", "C 0.000 1.768 -2.501", "C -1.532 -0.885 -2.501"]}, "run_times": ["r²SCAN relaxation of the perfect crystal, in VASP (8 atoms): 614 s on 16 vCPUs (AMD EPYC).", "r²SCAN relaxation of a fault, with single points of it and of the perfect crystal, in VASP, 2 runs (24 to 48 atoms): 585 to 2,014 s each on 32 vCPUs (AMD EPYC, Intel Xeon).", "a search of a guest's sites and forms on the learned potential PET-MAD (288 atoms): 275 s on 16 vCPUs (AMD EPYC).", "r²SCAN runs of the wide cell without a guest, in VASP, 2 runs (288 atoms): 880 to 6,563 s each on 32 vCPUs (AMD EPYC).", "r²SCAN relaxation and single point of a guest at one site, in VASP, 6 runs (288 atoms): 2,919 to 7,618 s each on 32 vCPUs (AMD EPYC).", "HSE06 single points on r²SCAN's structures, in VASP, 4 runs (288 atoms): 2,484 to 3,579 s each on 32 vCPUs (AMD EPYC).", "PBEsol search for the perfect crystal's volume, in VASP (8 atoms): 41 s on 16 vCPUs (AMD EPYC).", "PBEsol single points on r²SCAN's structures, in VASP, 4 runs (288 atoms): 341 to 647 s each on 32 vCPUs (AMD EPYC)."]}